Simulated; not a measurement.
{"property": "segregation of a dopant, solute or vacancy to a planar fault", "host": "GaAs", "host_structure": "zinc-blende", "fault": "intrinsic stacking fault on (1 1 1)", "guest": "Mn on a site of Ga, at a charge of −1", "series": ["Guests on sites of Ga at the intrinsic stacking fault on (1 1 1) in zinc-blende GaAs"], "definition": "A segregation energy is that of the cell with the guest at a site, less that with it at the reference, 12.7 Å from the fault's middle. A negative one means that the fault binds the guest. The cell has a uniform background of opposite charge, and no free carriers. The record is for this charge alone, which needn't be the stable one. The fault is polar: in r²SCAN an electron's potential energy steps by +0.002 eV across it, as the height rises towards the cation face. So a negative guest lies 0.002 eV higher anywhere above the fault, until free carriers screen the step. Its energies are shifted to count from the crystal on the other side, with the repeated cell's own field taken out. Every method takes r²SCAN's step, so they agree more than they otherwise would. ", "method": "r²SCAN in VASP 6.6.1, with plane waves and PAW, in a fixed periodic cell of 192 sites, in which the faults lie 26 Å apart and the guest 13.9 Å from its images. The learned potential PET-MAD, which knows no charge, relaxed 20 starts, with the guest or its neighbours pushed off each site. r²SCAN relaxed every atom, from each ideal site, shaken and without symmetry. It took the PAW files As, Ga and Mn_pv, and our own optimiser moved the atoms. Any Bader charges are critic2's, on VASP's grid, and any moments are within the PAW spheres. The plane waves had a cutoff of 350 eV, with Gaussian smearing of 0.01 eV, and energies are taken to zero width. The k-mesh was 2×2×1, shifted off Γ. Each final structure was run with and without spin, unless it had closed shells and a gap of over 0.4 eV, and the lower state kept. HSE06 and PBEsol repeated the main sites as single points on r²SCAN's structures, at 350 and 350 eV. The structures were scaled by 1.002 for PBEsol, which brings the pure host to that functional's own volume. HSE06 began from r²SCAN's spin, at the one k-point (¼, ¼, ¼) and with a coarser grid for the orbitals, and its energies add r²SCAN's change from those to its own mesh and grid. There is no spin–orbit coupling, and no vibration or temperature. Neighbours are listed out to 3.00 Å, or to 1.22 times the nearest one's distance if that is more. The clean fault's and the perfect crystal's values are from smaller cells, with their own meshes and cutoffs. VASP's warning BRMIX is harmless where it comes from starting a charged cell with neutral atoms' densities.", "known_errors": "No segregation energy has been checked against a measurement. Wider or longer cells moved ten guests' energies by 0.003 eV (3%) on average, and at most by 0.019. A search with about three times the starts, and harder shakes, changed one of 32 cases drawn at random by over 0.01 eV: an interstitial H, by 0.08. None of those guests had a lone pair. Any checks and tests that are quoted were made in another program, our DFT code, on like cells. On 33 cases in semiconductors, the two programs' segregation energies differed on average by 0.005 eV (2%) in r²SCAN and 0.004 (2%) in HSE06, and at most by 0.04 of 1.5 eV.", "segregation_energy_on_the_site_nearest_the_fault's_middle_eV": {"r2SCAN": -0.025, "HSE06": -0.032, "PBEsol": -0.014}, "agreement": "The methods agree on the sign. They span 0.018, or 76% of their mean size.", "sites": [{"height_ang": 0.41, "segregation_energy_eV": {"r2SCAN": -0.025, "HSE06": -0.032, "PBEsol": -0.014}, "r2SCAN": {"without_the_guest": {"stacking": "hexagonal", "neighbours_ang": "3 As at 2.459, 1 As at 2.467"}, "neighbours_ang": "3 As at 2.495, 1 As at 2.499", "move_off_the_site_ang": 0.01, "bader_charge_e": 0.9, "moment_muB": 4.23, "gap_on_a_mesh_that_misses_the_band_edges_eV": 1.39}}, {"height_ang": -2.88, "segregation_energy_eV": {"r2SCAN": -0.024, "HSE06": -0.024, "PBEsol": -0.02}, "r2SCAN": {"without_the_guest": {"stacking": "hexagonal", "neighbours_ang": "3 As at 2.458, 1 As at 2.467"}, "neighbours_ang": "1 As at 2.485, 3 As at 2.492", "move_off_the_site_ang": 0.01, "bader_charge_e": 0.9, "moment_muB": 4.22, "gap_on_a_mesh_that_misses_the_band_edges_eV": 1.42}}, {"height_ang": 3.7, "segregation_energy_eV": {"r2SCAN": 0.001}, "r2SCAN": {"without_the_guest": {"stacking": "cubic", "neighbours_ang": "4 As at 2.457"}, "neighbours_ang": "3 As at 2.490, 1 As at 2.494", "move_off_the_site_ang": 0.02, "bader_charge_e": 0.9, "moment_muB": 4.22, "gap_on_a_mesh_that_misses_the_band_edges_eV": 1.42}}, {"height_ang": 10.25, "segregation_energy_eV": {"r2SCAN": 0.002}, "r2SCAN": {"without_the_guest": {"stacking": "cubic", "neighbours_ang": "4 As at 2.456"}, "neighbours_ang": "2 As at 2.484, 2 As at 2.490", "move_off_the_site_ang": 0.01, "bader_charge_e": 0.9, "moment_muB": 4.22, "gap_on_a_mesh_that_misses_the_band_edges_eV": 1.46}}, {"height_ang": -12.71, "role": "the reference", "stands_at_eV": 0.0, "r2SCAN": {"without_the_guest": {"stacking": "cubic", "neighbours_ang": "4 As at 2.456"}, "neighbours_ang": "4 As at 2.488", "move_off_the_site_ang": 0.0, "bader_charge_e": 0.9, "moment_muB": 4.22, "gap_on_a_mesh_that_misses_the_band_edges_eV": 1.46}}], "clean_fault_r2SCAN": {"energy_mJ_per_m2": 51.6, "expansion_along_the_normal_ang": 0.034, "volume_for_each_site_ang3": 22.84}, "perfect_crystal_r2SCAN": {"space_group": "F-43m (216)", "unstrained_cell_to_which_the_indices_refer": {"a_ang": 5.672, "b_ang": 5.672, "c_ang": 5.672, "alpha": 90.0, "beta": 90.0, "gamma": 90.0}, "bulk_modulus_at_fixed_shape_and_sites_GPa": 74, "unstrained_gap_on_its_own_denser_mesh_eV": 0.98}, "structures_r2SCAN": {"about": "The atoms are those nearest the guest, in Å from it, with z along the fault's normal.", "cell_ang": [[12.032, -6.947, 0.0], [0.0, 13.893, 0.0], [0.0, 0.0, 26.231]], "at_a_height_of_0.41_ang": ["Mn 0.000 0.000 0.000", "As -2.031 -1.168 -0.852", "As 0.007 0.009 2.495", "As 2.038 -1.165 -0.849", "As 0.006 2.351 -0.847", "Ga -2.027 -3.452 -0.032", "Ga 2.037 -3.450 -0.031", "Ga -1.979 -1.138 3.294", "Ga -4.007 -0.022 -0.031", "Ga -1.973 3.495 -0.031", "Ga 1.992 -1.138 3.295", "Ga 4.016 -0.022 -0.032", "Ga 1.984 3.495 -0.032", "Ga 0.007 2.302 3.295", "Ga -2.017 -1.161 -3.287", "Ga 2.031 -1.160 -3.285", "Ga 0.007 2.346 -3.284", "As 0.007 0.008 -4.099"], "at_the_reference": ["Mn 0.000 0.000 0.000", "As -2.030 1.172 -0.828", "As 2.031 1.172 -0.828", "As 0.000 -2.344 -0.829", "As 0.001 0.000 2.490", "Ga -1.984 -1.146 3.289", "Ga 1.986 -1.146 3.289", "Ga 0.001 -2.341 -3.255", "Ga 0.001 2.292 3.288", "Ga -2.027 1.171 -3.254", "Ga 2.028 1.171 -3.255", "Ga -1.981 -3.486 -0.020", "Ga -4.010 0.027 -0.020", "Ga -2.027 3.460 -0.020", "Ga 2.029 3.459 -0.020", "Ga 4.011 0.027 -0.020", "Ga 1.982 -3.486 -0.020"]}, "run_times": ["r²SCAN relaxation of the perfect crystal, in VASP (2 atoms): 119 s on 16 vCPUs (AMD EPYC).", "r²SCAN relaxation of a fault, with single points of it and of the perfect crystal, in VASP, 2 runs (16 to 28 atoms): 490 to 1,175 s each on 32 vCPUs (AMD EPYC).", "a search of a guest's sites and forms on the learned potential PET-MAD (192 atoms): 105 s on 16 vCPUs (AMD EPYC).", "r²SCAN runs of the wide cell without a guest, in VASP, 2 runs (192 atoms): 449 to 1,644 s each on 32 vCPUs (AMD EPYC, Intel Xeon).", "r²SCAN relaxation and single point of a guest at one site, in VASP, 5 runs (192 atoms): 5,073 to 10,521 s each on 32 vCPUs (AMD EPYC).", "HSE06 single points on r²SCAN's structures, in VASP, 3 runs (192 atoms): 5,155 to 6,416 s each on 32 vCPUs (AMD EPYC).", "PBEsol search for the perfect crystal's volume, in VASP (2 atoms): 22 s on 16 vCPUs (Intel Xeon).", "PBEsol single points on r²SCAN's structures, in VASP, 3 runs (192 atoms): 831 to 1,120 s each on 32 vCPUs (AMD EPYC, Intel Xeon)."]}